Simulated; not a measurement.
{"property": "nucleation of a metal on a surface: a small cluster, flat against heaped", "metal": "Ru", "atoms": 5, "substrate": "Pt(111)", "series": ["Ru clusters on Pt(111), by the number of atoms", "Clusters of 5 atoms on Pt(111), by the metal", "Clusters of 5 Ru atoms, by the substrate"], "slab": "The slab was cut from the bulk crystal, and its lowest 32 atoms are held. Its cell has 64 atoms.", "method": "Plane-wave PAW DFT, with a dipole correction, a 3×3 k-mesh and 0.15 eV of Gaussian smearing, from which the energies are extrapolated to none. r²SCAN+rVV10 (cutoff 570 eV) chose the structures. RPBE (420 eV) and PBEsol (420 eV) relaxed those again wherever they give a value, with no wider search. Each of these has its own lattice constant. In the DFT code each final energy had a search for lower electronic states with collinear spins, which doesn't try every magnetic order. There is no spin–orbit, zero-point or thermal term, and no vibrations were calculated. The free atom is in each method's lowest state, which needn't be the real atom's.", "search": "The learned potentials PET-MAD-S v1.6.0 and PET-OMat-S v1.0.0 (with D3) relaxed 220 random, grown and altered starts, and any that split or came within 4.3 Å of its periodic image was dropped. r²SCAN+rVV10 at 450 eV on a 2×2 k-mesh shifted off Γ began to relax 20 of their low structures, and went on with 3, of which 2 had the full settings. A potential also chose some of the relaxations' steps, but every structure here ends on DFT's own forces (at most 0.06 eV/Å, or 0.08 in the other relaxed methods).", "definitions": "A cluster is heaped if an atom sits on top of others, or stands over 1.2 Å above one and clearly further from the slab, so an upright one counts. Any other is called flat, and can be tilted, puckered or even three-dimensional. Either may be a saddle. One under which a bond of the slab has parted counts apart, as reacted. Reactions, alloying and defects weren't searched for. But for their difference, the energies are of the lower of flat and heaped, and a positive binding is a gain.", "known_errors": "This method missed our own marks against measurements. In r²SCAN+rVV10, dimers' binding on metals had a median error of 47% (0.09 eV; always guessing the measured median gives 34%), too strong in 6 of 14, with the right sign in 10 of 11 changes over 0.1 eV. Lone atoms' binding, nearly all on metals, had a median error of 26% (0.53 eV; always guessing the measured median gives 15%), too strong in 21 of 26, with the right sign in 48 of 62 changes over 0.1 eV. Whether the flat cluster of six is the lower gave the observed wetting in 50 of 59 pairs, and wrongly said 'wets' in 9 and 'does not wet' in 0, while guessing that metals alone are wetted gets 50. No nitride, silica or passivated face was among these. A search of twice the effort from another seed, on 25 random pairs of this sort, ended over 0.1 eV lower for 8 of 129 structures and as much higher for 1 (by at most 1.2 eV, or 11% of that one's binding against free atoms). It found 6 forms that the first hadn't, and missed 3. With a denser mesh (and a metal one layer thicker) or a wider sheet, the binding per atom of 12 clusters of four against free atoms moved by at most 0.09 eV (2%). Heaped less flat moved by at most 0.11 eV (10% of its mean size), but for one case whose new search missed the lowest heap, by 2.0 eV.", "doubts": ["Some of these results are doubtful; see the notes after them."], "energies_eV": {"heaped less flat, for the whole cluster (positive if flat is lower)": {"r²SCAN+rVV10": 0.54, "RPBE": 0.11, "PBEsol": 0.24}, "binding per atom, against lone adatoms": {"r²SCAN+rVV10": 0.51, "RPBE": 0.62, "PBEsol": 0.96}, "binding of the last atom, against a lone adatom": {"r²SCAN+rVV10": 0.91, "RPBE": 0.79, "PBEsol": 1.19}, "energy per atom over the bulk metal": {"r²SCAN+rVV10": 1.34, "RPBE": 1.29, "PBEsol": 1.54}, "binding per atom, against free atoms": {"r²SCAN+rVV10": 5.33, "RPBE": 4.69, "PBEsol": 6.23}, "binding against two clusters, of 3 and 2 atoms": {"r²SCAN+rVV10": 1.31, "RPBE": 1.32, "PBEsol": 1.81}}, "agreement_on_the_sign": {"heaped less flat, for the whole cluster (positive if flat is lower)": "all 3 methods agree", "binding per atom, against lone adatoms": "all 3 methods agree"}, "structures_in_r²SCAN+rVV10": {"surface_cell_ang": [[11.1, 0.0], [5.55, 9.62]], "flat": {"shape": "planar", "raised_atoms": 0, "distances_between_neighbours_ang": [2.48, 2.48, 2.53, 2.53, 2.53, 2.53, 2.57], "each_atom's_nearest_in_the_slab_ang": ["Pt 2.62, Pt 2.62, Pt 2.63", "Pt 2.62, Pt 2.62, Pt 2.63", "Pt 2.55, Pt 2.57, Pt 2.68", "Pt 2.57, Pt 2.65, Pt 2.65", "Pt 2.55, Pt 2.57, Pt 2.68"], "heights_over_the_clean_slab's_highest_atom_but_H_ang": [2.04, 2.04, 2.04, 1.96, 2.04], "largest_move_of_a_slab_atom_but_H_ang": 0.16, "bader_charge_e": 1.3, "atoms'_Hirshfeld_moments_muB": [1.8, -1.8, 2.1, 0.0, -2.1], "moment_of_the_cell_muB": 0.0, "work_function_eV": 4.57, "binding_within_the_cluster_lifted_off_and_frozen_eV": 12.44, "binding_of_that_frozen_cluster_to_the_slab_eV": 14.21, "distance_to_its_periodic_image_ang": 6.1, "atoms_from_its_middle_ang": ["Ru -0.49 -1.77 0.01", "Ru -1.78 0.46 0.01", "Ru 2.04 -1.74 0.02", "Ru 0.70 0.41 -0.07", "Ru -0.48 2.64 0.02"], "nearest_slab_atoms_ang": ["Pt 2.39 -0.23 -2.02", "Pt 0.99 2.18 -2.02", "Pt -0.57 -0.33 -2.17", "Pt -2.01 2.15 -1.99", "Pt 0.86 -2.82 -1.99", "Pt -1.98 -2.76 -1.90", "Pt -3.38 -0.34 -1.90", "Pt 3.67 -2.71 -1.88", "Pt -0.51 4.54 -1.88"]}, "heaped": {"shape": "three-dimensional", "raised_atoms": 1, "distances_between_neighbours_ang": [2.38, 2.39, 2.44, 2.44, 2.48, 2.48, 2.49, 2.49], "each_atom's_nearest_in_the_slab_ang": ["Pt 2.54, Pt 2.66, Pt 2.73", "Pt 2.54, Pt 2.66, Pt 2.73", "Pt 2.56, Pt 2.64, Pt 2.73", "Pt 2.56, Pt 2.64, Pt 2.73", "Pt 4.28"], "heights_over_the_clean_slab's_highest_atom_but_H_ang": [2.02, 2.02, 2.04, 2.04, 3.83], "largest_move_of_a_slab_atom_but_H_ang": 0.21, "bader_charge_e": 1.2, "atoms'_Hirshfeld_moments_muB": [1.0, 1.0, 1.1, 1.1, 1.1], "moment_of_the_cell_muB": 3.3, "work_function_eV": 4.43, "binding_within_the_cluster_lifted_off_and_frozen_eV": 14.16, "binding_of_that_frozen_cluster_to_the_slab_eV": 11.95, "distance_to_its_periodic_image_ang": 7.8, "atoms_from_its_middle_ang": ["Ru -1.65 0.42 -0.37", "Ru -0.46 -1.64 -0.37", "Ru 0.46 1.65 -0.35", "Ru 1.66 -0.42 -0.35", "Ru -0.01 -0.01 1.45"], "nearest_slab_atoms_ang": ["Pt 0.73 -1.27 -2.58", "Pt -0.74 1.27 -2.58", "Pt 2.18 1.26 -2.33", "Pt -2.20 -1.27 -2.35", "Pt 0.70 3.62 -2.21", "Pt 3.49 -1.21 -2.21", "Pt -0.71 -3.64 -2.21", "Pt -3.51 1.20 -2.21"]}}, "lone_adatom": {"binding_against_the_free_atom_eV": {"r²SCAN+rVV10": 4.82, "RPBE": 4.07, "PBEsol": 5.27}, "in_r²SCAN+rVV10": {"each_atom's_nearest_in_the_slab_ang": ["Pt 2.46, Pt 2.46, Pt 2.46"], "heights_over_the_clean_slab's_highest_atom_but_H_ang": [1.78], "largest_move_of_a_slab_atom_but_H_ang": 0.17, "bader_charge_e": 0.53, "atoms'_Hirshfeld_moments_muB": [2.7], "moment_of_the_cell_muB": 7.3, "work_function_eV": 5.05}}, "free_atom's_unpaired_electrons": {"r²SCAN+rVV10": 4.0, "RPBE": 4.0, "PBEsol": 4.0}, "bulk_metal_cohesive_energy_eV": {"r²SCAN+rVV10": 6.67, "RPBE": 5.98, "PBEsol": 7.77}, "clean_slab_in_r²SCAN+rVV10": {"work_function_eV": 5.83}, "other_runs": "Those of the lone adatom, the clean slab and the other references are in this pair's record of two atoms, and each smaller cluster's in its own.", "notes_on_the_results": {"doubts": ["Under the lone adatom, the slab's own moment changed by +5 μB in r²SCAN+rVV10.", "The program questioned the state or energy of the heaped cluster of 4 in r²SCAN+rVV10 (unconfirmed_state) and the clean slab in r²SCAN+rVV10 (unconfirmed_nonmagnetic_state)."]}, "run_times": ["search for a cluster's structures on the learned potential PET-MAD-S v1.6.0 (69 atoms): 726 s on 8 vCPUs (AMD EPYC).", "search for a cluster's structures on the learned potential PET-OMat-S v1.0.0 (69 atoms): 302 s on 8 vCPUs (AMD EPYC).", "r²SCAN+rVV10 points of a first look at a cluster (first steps chosen on PET-MAD-S v1.6.0, corrected to them), in the DFT code, 13 runs (69 atoms): 240 to 778 s each on 8 vCPUs (AMD EPYC, Intel Xeon).", "r²SCAN+rVV10 points of a first look at a cluster (first steps chosen on PET-OMat-S v1.0.0, corrected to them), in the DFT code, 7 runs (69 atoms): 311 to 1,202 s each on 8 vCPUs (AMD EPYC, Intel Xeon).", "r²SCAN+rVV10 points that relax a cluster (first steps chosen on PET-MAD-S v1.6.0, corrected to them), in the DFT code (69 atoms): 822 s on 8 vCPUs (Intel Xeon).", "r²SCAN+rVV10 points that relax a cluster (first steps chosen on PET-OMat-S v1.0.0, corrected to them), in the DFT code, 2 runs (69 atoms): 223 to 288 s each on 8 vCPUs (AMD EPYC).", "r²SCAN+rVV10 points that relax a cluster, with the search for lower states (first steps chosen on PET-MAD-S v1.6.0, corrected to them), in the DFT code (69 atoms): 7,460 s on 16 vCPUs (AMD EPYC).", "r²SCAN+rVV10 points that relax a cluster, with the search for lower states, in the DFT code (69 atoms): 5,194 s on 16 vCPUs (Intel Xeon).", "r²SCAN+rVV10 points that relax a cluster, with the search for lower states (first steps chosen on PET-OMat-S v1.0.0, corrected to them), in the DFT code (69 atoms): 4,292 s on 16 vCPUs (Intel Xeon).", "RPBE points that relax a cluster, with the search for lower states (first steps chosen on PET-MAD-S v1.6.0, corrected to them), in the DFT code (69 atoms): 813 s on 16 vCPUs (AMD EPYC).", "PBEsol points that relax a cluster, with the search for lower states (first steps chosen on PET-MAD-S v1.6.0, corrected to them), in the DFT code (69 atoms): 1,508 s on 16 vCPUs (Intel Xeon).", "r²SCAN+rVV10 single points of a cluster lifted off its slab, with the search for lower states, in the DFT code, 2 runs (5 atoms): 407 to 504 s each on 8 vCPUs (AMD EPYC).", "RPBE points that relax a cluster, with the search for lower states (first steps chosen on PET-OMat-S v1.0.0, corrected to them), in the DFT code (69 atoms): 1,788 s on 16 vCPUs (AMD EPYC).", "PBEsol points that relax a cluster, with the search for lower states (first steps chosen on PET-OMat-S v1.0.0, corrected to them), in the DFT code (69 atoms): 982 s on 16 vCPUs (AMD EPYC)."]}